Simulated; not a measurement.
{"reaction": "Rh(hfac)(CO)2 + CH4 → RhH(hfac)(CH3)(CO)2", "what": "Oxidative addition in the gas: the metal inserts into the C–H bond of CH4.", "abbreviations": {"hfac": "hexafluoroacetylacetonate, C5HO2F6"}, "about": "One reaction of two uncharged molecules in the gas. The first is a precursor for atomic layer or chemical vapour deposition, a fragment of one or the product of its earlier exchanges, and the other a co-reactant, etchant, by-product or radical that it may meet. Such reactions run where doses overlap, and are only analogues of those on a surface. The reaction was listed by rule, so the same pair may react faster in another way, and its molecules may never have been made. Each is taken as a monomer, though some, such as BH3 and many of Al's, dimerise. Formulas show which atoms are joined, and no multiple bonds.", "method": {"program": "PySCF 2.15.1, in Gaussian basis sets with density fitting. Elements beyond Kr have scalar-relativistic core potentials, and lighter ones no relativity.", "search": "The learned potential OrbMol-v2 searched each molecule's shapes, conformers and spins. It sought the path from random guesses with the bonds half made, and by drawing the free molecules together, and followed each saddle down on both sides. Isomers of one complex are taken to interconvert freely.", "structures": "The lowest few forms of each molecule and the lowest path's saddles were relaxed in ωB97X-D3(BJ), in def2-TZVP with def2-SVP on C and H. So were that path's intermediates, and the reactants' complex and the deepest one where the potential binds them by over 34 kJ/mol, in one whole spin. That functional also gave the harmonic vibrations (by finite differences), the dipoles, the Mayer bond orders and the Hirshfeld charges, whose free atoms are spherical, spin-restricted Hartree–Fock ones.", "energies": "Single points on those structures in def2-TZVPD, with no counterpoise correction. ωB97M-V is the main method, and each molecule has the spin that is lowest in it. Open shells are unrestricted, and so is a singlet saddle, pair's complex or molecule with a partly filled d shell, where ωB97X-D3(BJ) finds that lower. Those states were tested for stability only in that functional, from which the others start. The d⁰ molecules of Cr, Ru and Os were tested too, unless a doubt says otherwise, but are taken as open shells only where all four functionals prefer that by 8 kJ/mol or more, since exact exchange favours it. Other singlet molecules are restricted and untested. r²SCAN has no exact exchange, and usually puts barriers too low. Spin–orbit coupling is left out, but for the levels of free O, OH and halogen atoms, which are from separate first-order PBE0 runs in our DFT code.", "thermal_terms": "Ideal gases at 1 bar, of rigid rotors with unscaled harmonic vibrations, each in one conformer. The entropy of modes under about 100 cm⁻¹ is damped by Grimme's formula. All the methods share these terms.", "rates": "Transition-state theory from the free reactants over each saddle, with Eckart's tunnelling. That is in series with their meeting, as hard spheres 5 Å across, and with the products' parting, by detailed balance with such a meeting (or for a single product, with its falling apart at kT/h). They're forward rates, in the limit of high pressure, with any complex in a steady state. An error of 10 kJ/mol changes one eightfold at 300 °C. The shared entropies' error can be tenfold too, and isn't in the spread."}, "known_errors": ["Against measurements on small molecules, ωB97M-V missed three of our five marks. Its reaction enthalpies are off by 7 kJ/mol on average (8%) in 27 cases with no transition metal, which passed, and by 20 (24%) in 14 with one, which missed. Its 16 rates of abstraction are off threefold on average, which passed. Its 12 other rates are off twentyfold, and their changes between like cases by 106%, which missed. The worst are its only two of transition metals: Ti(NMe2)4 with NH3 is ten million times too slow, for no known reason, and Fe(CO)4 with H2, which changes spin, 20,000 times too fast. Its 20 activation energies are off by 7 kJ/mol (42%), which missed. In that order CCSD(T), which lacks that Ti case, is off by 6%, 16%, elevenfold, eightfold and 21%. Four more cases have no calculated rate. Nearly all the rates are of silanes and germanes, and none is of Mo, W, Ru, Rh or Ir, nor of an exchange between centres, a silylation, an addition to an oxo or a transfer of O.", "In 47 random cases with a rate, most of them small, a separate search from other random starts gave one over ten times higher in 1 (2%), by 300,000 times, and over ten times lower in 2.", "DFT refines only the potential's lowest saddle for a stage, unless that fails. "], "molecules": {"Rh(hfac)(CO)2": {"spin": "singlet", "charges_e": ["Rh +0.25"], "dipole_D": 1.22, "symmetry_number": 2}, "CH4": {"spin": "singlet", "reacting_bonds": ["C–H 1.10 Å, order 1.00"], "dipole_D": 0.0, "symmetry_number": 12}, "RhH(hfac)(CH3)(CO)2": {"spin": "singlet", "reacting_bonds": ["Rh–C 2.06 Å, order 0.94", "Rh–H 1.53 Å, order 0.90"], "charges_e": ["Rh +0.38"], "dipole_D": 2.56, "symmetry_number": 1}}, "the_parted_bond_in_the_product": "C–H 2.47 Å, order 0.04", "reaction_enthalpy_at_298_K_kJ_mol": {"ωB97M-V": 97.1, "PW6B95-D3(BJ)": 114.4, "PBE0-D3(BJ)": 105.0, "r²SCAN-D4": 89.4, "range": "25.0 kJ/mol, 25% of their mean size", "signs": "agree"}, "of_which_zero_point_kJ_mol": 1.8, "reaction_entropy_at_298_K_J_mol_K": -127.0, "ωB97M-V_reaction_free_energy_at_1_bar_kJ_mol": {"100 °C": 144.9, "200 °C": 158.0, "300 °C": 170.9, "400 °C": 183.6}, "paths": [{"whole_spin": "singlet", "tries": 192, "path": "The lowest found. A lower one may exist.", "stages": [{"saddle_between": "the reactants' complex and the product, by descents on the potential, whose saddle is like this one", "imaginary_mode_cm-1": "986i", "enthalpy_over_the_free_reactants_at_298_K_kJ_mol": {"ωB97M-V": 154.6, "PW6B95-D3(BJ)": 167.3, "PBE0-D3(BJ)": 155.9, "r²SCAN-D4": 145.8, "range": "21.5 kJ/mol, 14% of their mean size", "signs": "agree"}, "of_which_zero_point_kJ_mol": -4.5, "entropy_at_298_K_J_mol_K": -118.6, "parting": ["C–H 1.53 Å, order 0.35"], "forming": ["Rh–C 2.14 Å, order 0.68", "Rh–H 1.57 Å, order 0.69"], "charge_on_the_first_reactants_atoms_e": 0.01, "structure_Å": "Rh 0.00 0.00 0.00; C 0.65 0.53 -1.65; O 1.08 0.84 -2.66; C -1.91 0.20 -0.56; O -2.99 0.39 -0.82; O 0.00 -2.30 -0.36; C -0.21 -3.11 0.56; C -0.60 -2.86 1.90; H -0.76 -3.71 2.56; C -0.77 -1.59 2.43; O -0.65 -0.44 1.90; C -1.18 -1.47 3.92; F -2.33 -0.78 4.03; F -0.23 -0.81 4.60; F -1.36 -2.66 4.51; C 0.03 -4.59 0.15; F -0.60 -4.87 -1.00; F -0.39 -5.47 1.07; F 1.35 -4.80 -0.03; C 1.94 0.20 0.88; H 2.21 -0.85 0.67; H 0.81 1.20 0.60; H 2.71 0.85 0.44; H 1.90 0.35 1.97"}]}], "rates": {"°C": [100, 200, 300, 400], "log10_rate_constant_cm3_per_molecule_and_s": {"ωB97M-V": [-34.0, -29.4, -26.4, -24.2], "PW6B95-D3(BJ)": [-35.8, -30.8, -27.5, -25.2], "PBE0-D3(BJ)": [-34.2, -29.6, -26.5, -24.3], "r²SCAN-D4": [-32.8, -28.4, -25.6, -23.5], "range": [3.0, 2.4, 1.9, 1.7]}, "ωB97M-V_log10_chance_per_collision": [-24.8, -20.2, -17.2, -15.1], "ωB97M-V_limited_at_300_°C_by": "a saddle", "ωB97M-V_tunnelling_factor_at_the_highest_saddle": [2.0, 1.5, 1.3, 1.2]}, "doubts": ["A single product has to lose its energy in collisions, so at a reactor's low pressure the rate can be far lower, or the product may fall apart in another way."], "run_times": ["search over shapes, conformers and spins, with the learned potential OrbMol-v2, 3 runs (5 to 24 atoms): 9 to 220 s each on 4 vCPUs (AMD EPYC, Intel Xeon).", "ωB97X-D3(BJ) relaxations and vibrations, and single points in four functionals, in PySCF, 2 runs (19 to 24 atoms): 2,607 to 6,410 s each on 32 vCPUs (Intel Xeon).", "ωB97X-D3(BJ) relaxations and vibrations, and single points in four functionals, in PySCF (5 atoms): 15 s on 4 vCPUs (AMD EPYC).", "search for a reaction's path, with the learned potential OrbMol-v2, 2 runs (24 atoms): 1,357 to 1,439 s each on 16 vCPUs (AMD EPYC).", "ωB97X-D3(BJ) saddle search and vibrations, and single points in four functionals, in PySCF (24 atoms): 3,995 s on 32 vCPUs (AMD EPYC)."]}